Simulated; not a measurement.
{"material": "P-3m1 Pr₂O₂Se(0001) on I-42d CuBS₂(110)", "family": "junctions of semiconductors and insulators", "design": {"substrate": "CuBS2", "film": "Pr2O2Se", "fit": 1}, "method": "One abrupt interface between two stoichiometric slabs in vacuum, at 0 K, with the film strained to the substrate. Indices are on the axes of each space group's standard setting. Each crystal was relaxed beforehand in r²SCAN+rVV10 in VASP. The learned potential PET-MAD ranked its faces and endings, and with D3 chose the arrangement, and but for magnetic metals and some other magnets set the film's thinning and inner displacements and each slab's far face, which DFT holds as they are. r²SCAN+rVV10 in our DFT code (PAW, 480 eV, dipole correction) relaxed up to 6 Å on each side of the interface, and the same atoms of each slab alone, for up to three pairs of endings. The values are those of the pair with the highest work of separation less the cost of its two cuts, which is the potential's less what the bare slabs gain in DFT. Band edges are those of the unstrained bulk crystals in HSE06, plus any spin–orbit shift from r²SCAN in VASP, lined up by the atoms' potentials in each slab's middle, and followed to the interface along any field there.", "check_against_measurements": {"summary": "The valence offsets were compared with published measurements on 103 pairs, whatever face was measured, and the conduction offsets on 40, many of them derived from measured gaps. They were 0.91 and 0.93 eV off (root mean square). Half of the valence offsets were within 0.38 eV, but 19 missed by over 1 eV, and the worst by 3.9 eV. Sorted afterwards, those with a face that is said to be made neutral by a partly filled plane, or with a warning of a field, did no better than predicting no change, and those with a gap of over 6 eV were about 1.2 eV off. The work and the dipole are unchecked. About a fifth of the library was added after this comparison: most of its magnets, ordered alloys and semimetals, every crystal of over 24 atoms, and those with Pr, Nd or a noble gas.", "properties": {"valence offset": {"bar": "missed, with a mean error in a change of 0.92 eV, against a bar of 0.35 and 1.76 for predicting no change", "least_change_taken_as_resolved": "0.95 eV"}, "conduction offset": {"bar": "missed, with a mean error in a change of 0.70 eV, against a bar of 0.35 and 1.42 for predicting no change", "least_change_taken_as_resolved": "0.95 eV"}}}, "known_limit": "Our DFT code often warns that a k-mesh, which is shifted off Γ, lacks the crystal's symmetry. For 107 bulk crystals with that warning, the HSE06 gaps were within 0.1 eV of VASP's. Its effect on the slabs is untested.", "warnings": ["The 4f electrons of Pr are held in the core, as for a trivalent atom, by pslibrary's PAW files with an added f projector that was set by agreement with VASP.", "In real Pr₂O₂Se, 4f levels can lie inside this gap, which may then be narrower, and neither code has them.", "Nothing tests how far the two crystals would react in time, or whether this interface could be grown. Other faces, endings or oxygen contents can give very different values."], "substrate": {"formula": "CuBS2", "space_group": "I-42d", "lattice_lengths_A": [4.974, 4.974, 9.012], "face": "(110)", "cells_in_the_ending": 1, "outer_planes_before_relaxing": "CuBS, S at 0.4 Å, CuBS at 1.9 Å, S at 2.1 Å", "on_the_relaxed_bare_face": "each element's outermost atom lies at a depth of 0.0 Å for S, 0.8 Å for Cu and 1.0 Å for B", "hse06_gap_eV": 2.74, "r2scan_rvv10_gap_without_spin_orbit_coupling_eV": 1.91, "spin_orbit_coupling_included": true, "bare_ionisation_energy_eV": 6.03, "bare_electron_affinity_eV": 3.29}, "film": {"formula": "Pr2O2Se", "space_group": "P-3m1", "lattice_lengths_A": [4.028, 4.028, 7.082], "face": "(0001)", "cells_in_the_ending": 1, "outer_planes_before_relaxing": "O, Pr at 0.6 Å, Se at 2.7 Å", "on_the_relaxed_bare_face": "each element's outermost atom lies at a depth of 0.0 Å for O, 0.6 Å for Pr and 2.7 Å for Se", "note": "The lattice lengths are the unstrained crystal's, and the bare levels the strained film's.", "hse06_gap_eV": 3.0, "r2scan_rvv10_gap_without_spin_orbit_coupling_eV": 2.47, "spin_orbit_coupling_included": true, "bare_ionisation_energy_eV": 4.92, "bare_electron_affinity_eV": 1.92}, "fit": "7 cells of Pr₂O₂Se(0001) on 3 of CuBS₂(110), with [1-100] along [1-10], in 95.1 Å² and 237 atoms; the film is strained by +0.8% and −4.1% in the plane and +1.6% along its normal", "values": {"valence_offset_eV": -0.15, "conduction_offset_eV": 0.12, "work_of_separation_J_per_m2": 0.71, "shortest_distance_across_A": 1.39, "interface_dipole_eV": -1.25, "alignment": "between types I and II, as the two conduction edges are nearly level"}, "standard_errors": {}, "definitions": {"valence_offset_eV": "The film's valence edge less the substrate's.", "conduction_offset_eV": "The film's conduction edge less the substrate's.", "work_of_separation_J_per_m2": "The energy to part the interface into two relaxed slabs, with the film still strained.", "shortest_distance_across_A": "The shortest distance between an atom of the substrate and one of the film.", "interface_dipole_eV": "How far joining raises the film's levels against the substrate's, from where a common vacuum level puts them."}, "search": ["the learned potential PET-MAD, with D3's dispersion, relaxed 32 placings, and has a work of separation of 0.77 J/m² for this one", "CuBS₂ ends, before relaxing and in one cell of its face, in CuBS, S at 0.4 Å, CuBS at 1.9 Å, S at 2.1 Å", "Pr₂O₂Se ends, before relaxing and in one cell of its face, in O, Pr at 0.6 Å, Se at 2.7 Å", "the potential has no spin, and was given La in place of Pr"], "other_endings": [], "bonding": "shortest distance across 1.39 Å (O–B, the film's atom first); contacts within 1.17 times their covalent radii and 0.7 Å of both atoms' shortest: O–B 1.1 per nm² at 1.39 Å, O–Cu 2.1 per nm² at 2.05–2.10 Å, Pr–S 6.3 per nm² at 2.89–3.38 Å, Pr–Cu 1.1 per nm² at 3.41 Å", "structure": {"cell_A": [[4.329, 5.545, 0.0], [-12.82, 5.545, 0.0], [0.0, 0.0, 53.76]], "symbols": "S Cu B S S Cu B S S Cu B S S Cu B S S Cu B S S Cu B S S Cu B S S Cu B S S Cu B S S Cu B S S Cu B S S Cu B S S Cu B S S Cu B S S Cu B S S Cu B S S Cu B S S Cu B S S Cu B S S Cu B S S Cu B S S Cu B S S Cu B S S Cu B S S Cu B S S Cu B S S Cu B S S Cu B S S Cu B S S Cu B S S Cu B S S Cu B S S Cu B S O Pr Se Pr O O Pr Se Pr O O Pr Se Pr O O Pr Se Pr O O Pr Se Pr O O Pr Se Pr O O Pr Se Pr O O Pr Se Pr O O Pr Se Pr O O Pr Se Pr O O Pr Se Pr O O Pr Se Pr O O Pr Se Pr O O Pr Se Pr O O Pr Se Pr O O Pr Se Pr O O Pr Se Pr O O Pr Se Pr O O Pr Se Pr O O Pr Se Pr O O Pr Se Pr O", "substrate_atoms": 132, "positions_from_the_learned_potential_A": [[-5.33, 6.14, 6.79], [-4.69, 8.1, 7.58], [-6.69, 5.46, 7.72], [-7.01, 3.59, 7.41], [-2.21, 6.33, 8.81], [-4.45, 5.57, 8.82], [-7.77, 8.27, 9.01], [-5.94, 8.87, 9.24], [-7.41, 3.3, 10.59], [-7.1, 5.52, 10.79], [-4.94, 8.32, 10.78], [-5.02, 6.39, 10.94], [-5.71, 9.16, 12.35], [-7.8, 8.32, 12.53], [-4.25, 5.55, 12.53], [-2.39, 6.09, 12.72], [-5.25, 6.09, 14.11], [-4.94, 8.32, 14.29], [-7.1, 5.55, 14.29], [-7.18, 3.61, 14.48], [-2.16, 6.39, 15.86], [-4.25, 5.55, 16.05], [-7.8, 8.32, 16.05], [-5.94, 8.86, 16.24], [-7.41, 3.32, 17.62], [-7.1, 5.55, 17.81], [-4.94, 8.32, 17.81], [-5.02, 6.39, 17.99], [-5.71, 9.16, 19.38], [-7.8, 8.32, 19.57], [-4.25, 5.55, 19.57], [-2.39, 6.09, 19.75], [-5.24, 6.09, 21.14], [-4.89, 8.32, 21.3], [-7.09, 5.55, 21.32], [-7.14, 3.62, 21.51], [-2.15, 6.41, 22.87], [-9.94, 5.7, 23.03], [-7.77, 8.32, 23.05], [-5.96, 8.98, 23.2], [-3.11, 8.71, 24.61], [-7.21, 5.39, 24.91], [-4.81, 7.99, 24.22], [-5.23, 6.5, 25.07], [-11.05, 6.14, 6.79], [-10.41, 8.1, 7.58], [-12.4, 5.46, 7.72], [-8.4, 9.14, 7.41], [-7.92, 6.33, 8.81], [-10.17, 5.57, 8.82], [-0.67, 2.72, 9.01], [1.16, 3.33, 9.24], [-8.79, 8.84, 10.59], [-8.49, 11.07, 10.79], [-10.65, 8.32, 10.78], [-10.73, 6.39, 10.94], [1.39, 3.61, 12.35], [-0.69, 2.77, 12.53], [-9.96, 5.55, 12.53], [-8.11, 6.09, 12.72], [-10.96, 6.09, 14.11], [-10.66, 8.32, 14.29], [0.0, 0.0, 14.29], [-8.57, 9.16, 14.48], [-7.88, 6.39, 15.86], [-9.96, 5.55, 16.05], [-0.69, 2.77, 16.05], [1.16, 3.32, 16.24], [-8.8, 8.86, 17.62], [0.0, 0.0, 17.81], [-10.66, 8.32, 17.81], [-10.74, 6.39, 17.99], [1.39, 3.61, 19.38], [-0.69, 2.77, 19.57], [-9.96, 5.55, 19.57], [-8.11, 6.09, 19.75], [-10.99, 6.1, 21.11], [-10.65, 8.31, 21.31], [4.3, 5.55, 21.33], [-8.58, 9.16, 21.5], [-7.84, 6.39, 22.9], [1.43, 5.62, 23.17], [-0.69, 2.73, 23.08], [1.16, 3.36, 23.27], [-8.8, 8.7, 24.66], [4.13, 5.46, 25.01], [-10.5, 7.89, 24.29], [-10.84, 6.28, 24.97], [0.38, 6.14, 6.79], [-3.3, 2.56, 7.58], [-0.97, 5.46, 7.72], [-1.3, 3.59, 7.41], [-0.82, 0.78, 8.81], [1.27, 5.57, 8.82], [-2.05, 8.27, 9.01], [-4.55, 3.33, 9.24], [-1.69, 3.3, 10.59], [-1.38, 5.52, 10.79], [-3.55, 2.78, 10.78], [0.7, 6.39, 10.94], [-4.33, 3.61, 12.35], [-6.41, 2.77, 12.53], [1.47, 5.55, 12.53], [-1.0, 0.55, 12.72], [0.47, 6.09, 14.11], [-3.55, 2.77, 14.29], [-1.39, 5.55, 14.29], [-1.47, 3.61, 14.48], [-0.77, 0.84, 15.86], [1.47, 5.55, 16.05], [-6.41, 2.77, 16.05], [-4.55, 3.32, 16.24], [-1.7, 3.32, 17.62], [-1.39, 5.55, 17.81], [-3.55, 2.77, 17.81], [0.7, 6.39, 17.99], [-4.33, 3.61, 19.38], [-2.08, 8.32, 19.57], [1.47, 5.55, 19.57], [-1.0, 0.55, 19.75], [0.46, 6.09, 21.15], [-3.59, 2.78, 21.41], [-1.39, 5.53, 21.31], [-1.48, 3.6, 21.52], [-0.78, 0.82, 22.93], [-4.28, 5.68, 23.18], [-6.32, 2.81, 23.08], [-4.53, 3.4, 23.41], [-1.61, 3.28, 24.68], [-1.02, 5.41, 24.47], [-3.56, 2.75, 25.1], [0.79, 6.37, 25.23], [-3.94, 9.05, 46.97], [-6.19, 9.31, 46.38], [-5.39, 7.18, 44.27], [-3.96, 9.02, 42.16], [-6.23, 9.25, 41.52], [-3.95, 9.04, 39.73], [-6.21, 9.28, 39.1], [-5.41, 7.17, 37.03], [-3.96, 9.02, 34.96], [-6.23, 9.25, 34.33], [-3.95, 9.04, 32.54], [-6.22, 9.28, 31.87], [-5.45, 7.16, 29.78], [-4.0, 8.96, 27.65], [-6.2, 9.28, 27.16], [-11.31, 5.89, 46.97], [-0.74, 0.6, 46.38], [-8.44, 9.56, 44.27], [-11.34, 5.85, 42.16], [-0.78, 0.54, 41.52], [-11.32, 5.87, 39.73], [-0.76, 0.56, 39.1], [-8.45, 9.54, 37.03], [-11.34, 5.85, 34.96], [-0.78, 0.54, 34.33], [-11.32, 5.87, 32.54], [-0.77, 0.56, 31.88], [-8.48, 9.56, 29.81], [-11.26, 5.84, 27.81], [-0.66, 0.47, 26.96], [-7.62, 7.47, 46.97], [-9.87, 7.73, 46.38], [-9.08, 5.6, 44.27], [-7.65, 7.43, 42.16], [-9.91, 7.67, 41.52], [-7.63, 7.45, 39.73], [-9.9, 7.69, 39.1], [-9.09, 5.58, 37.03], [-7.65, 7.43, 34.96], [-9.91, 7.67, 34.33], [-7.63, 7.45, 32.54], [-9.9, 7.69, 31.87], [-9.04, 5.54, 29.82], [-7.69, 7.52, 27.62], [-9.93, 7.76, 27.4], [-1.53, 2.72, 46.97], [-3.79, 2.97, 46.38], [1.34, 6.39, 44.27], [-1.56, 2.68, 42.16], [-3.83, 2.92, 41.52], [-1.54, 2.7, 39.73], [-3.81, 2.94, 39.1], [1.33, 6.37, 37.03], [-1.56, 2.68, 34.96], [-3.83, 2.92, 34.33], [-1.54, 2.7, 32.54], [-3.81, 2.93, 31.87], [1.3, 6.4, 29.73], [-1.51, 2.57, 27.59], [-3.84, 3.3, 26.33], [2.15, 4.3, 46.97], [-0.1, 4.56, 46.38], [0.69, 2.43, 44.27], [2.13, 4.27, 42.16], [-0.14, 4.5, 41.52], [2.14, 4.29, 39.73], [-0.12, 4.52, 39.1], [0.68, 2.41, 37.03], [2.13, 4.27, 34.96], [-0.14, 4.5, 34.33], [2.14, 4.29, 32.54], [-0.13, 4.51, 31.87], [0.63, 2.4, 29.83], [2.11, 4.28, 27.66], [-0.18, 4.33, 27.33], [-4.58, 5.09, 46.97], [-6.83, 5.35, 46.38], [-6.04, 3.22, 44.27], [-4.6, 5.06, 42.16], [-6.87, 5.29, 41.52], [-4.59, 5.08, 39.73], [-6.85, 5.31, 39.1], [-6.05, 3.21, 37.03], [-4.6, 5.06, 34.96], [-6.87, 5.29, 34.33], [-4.59, 5.08, 32.54], [-6.85, 5.31, 31.88], [-6.02, 3.18, 29.71], [-4.7, 5.13, 27.65], [-7.07, 5.32, 27.04], [-0.89, 6.68, 46.97], [-3.14, 6.93, 46.38], [-2.35, 4.81, 44.27], [-0.92, 6.64, 42.16], [-3.18, 6.88, 41.52], [-0.9, 6.66, 39.73], [-3.16, 6.9, 39.1], [-2.36, 4.79, 37.03], [-0.92, 6.64, 34.96], [-3.18, 6.88, 34.33], [-0.9, 6.66, 32.54], [-3.18, 6.89, 31.86], [-2.43, 4.7, 29.75], [-1.0, 6.47, 27.67], [-3.14, 6.77, 27.29]], "relaxed_positions_A": [[-5.33, 6.14, 6.79], [-4.69, 8.1, 7.58], [-6.69, 5.46, 7.72], [-7.01, 3.59, 7.41], [-2.21, 6.33, 8.81], [-4.45, 5.57, 8.82], [-7.77, 8.27, 9.01], [-5.94, 8.87, 9.24], [-7.41, 3.3, 10.59], [-7.1, 5.52, 10.79], [-4.94, 8.32, 10.78], [-5.02, 6.39, 10.94], [-5.71, 9.16, 12.35], [-7.8, 8.32, 12.53], [-4.25, 5.55, 12.53], [-2.39, 6.09, 12.72], [-5.25, 6.09, 14.11], [-4.94, 8.32, 14.29], [-7.1, 5.55, 14.29], [-7.18, 3.61, 14.48], [-2.16, 6.39, 15.86], [-4.25, 5.55, 16.05], [-7.8, 8.32, 16.05], [-5.94, 8.86, 16.24], [-7.41, 3.32, 17.62], [-7.1, 5.55, 17.81], [-4.94, 8.32, 17.81], [-5.02, 6.39, 17.99], [-5.71, 9.16, 19.38], [-7.8, 8.32, 19.57], [-4.25, 5.55, 19.57], [-2.39, 6.09, 19.75], [-5.23, 6.09, 21.15], [-4.88, 8.32, 21.28], [-7.09, 5.54, 21.32], [-7.14, 3.62, 21.51], [-2.14, 6.4, 22.88], [-9.95, 5.61, 23.05], [-7.77, 8.3, 23.04], [-5.95, 8.92, 23.19], [-3.12, 8.73, 24.61], [-7.24, 5.41, 24.96], [-4.79, 7.95, 24.25], [-5.21, 6.44, 25.04], [-11.05, 6.14, 6.79], [-10.41, 8.1, 7.58], [-12.4, 5.46, 7.72], [-8.4, 9.14, 7.41], [-7.92, 6.33, 8.81], [-10.17, 5.57, 8.82], [-0.67, 2.72, 9.01], [1.16, 3.33, 9.24], [-8.79, 8.84, 10.59], [-8.49, 11.07, 10.79], [-10.65, 8.32, 10.78], [-10.73, 6.39, 10.94], [1.39, 3.61, 12.35], [-0.69, 2.77, 12.53], [-9.96, 5.55, 12.53], [-8.11, 6.09, 12.72], [-10.96, 6.09, 14.11], [-10.66, 8.32, 14.29], [0.0, 0.0, 14.29], [-8.57, 9.16, 14.48], [-7.88, 6.39, 15.86], [-9.96, 5.55, 16.05], [-0.69, 2.77, 16.05], [1.16, 3.32, 16.24], [-8.8, 8.86, 17.62], [0.0, 0.0, 17.81], [-10.66, 8.32, 17.81], [-10.74, 6.39, 17.99], [1.39, 3.61, 19.38], [-0.69, 2.77, 19.57], [-9.96, 5.55, 19.57], [-8.11, 6.09, 19.75], [-10.99, 6.1, 21.12], [-10.65, 8.32, 21.3], [4.3, 5.53, 21.34], [-8.58, 9.15, 21.5], [-7.85, 6.37, 22.9], [1.41, 5.59, 23.23], [-0.69, 2.71, 23.09], [1.17, 3.32, 23.26], [-8.79, 8.67, 24.66], [4.12, 5.43, 25.06], [-10.49, 7.85, 24.29], [-10.84, 6.25, 24.96], [0.38, 6.14, 6.79], [-3.3, 2.56, 7.58], [-0.97, 5.46, 7.72], [-1.3, 3.59, 7.41], [-0.82, 0.78, 8.81], [1.27, 5.57, 8.82], [-2.05, 8.27, 9.01], [-4.55, 3.33, 9.24], [-1.69, 3.3, 10.59], [-1.38, 5.52, 10.79], [-3.55, 2.78, 10.78], [0.7, 6.39, 10.94], [-4.33, 3.61, 12.35], [-6.41, 2.77, 12.53], [1.47, 5.55, 12.53], [-1.0, 0.55, 12.72], [0.47, 6.09, 14.11], [-3.55, 2.77, 14.29], [-1.39, 5.55, 14.29], [-1.47, 3.61, 14.48], [-0.77, 0.84, 15.86], [1.47, 5.55, 16.05], [-6.41, 2.77, 16.05], [-4.55, 3.32, 16.24], [-1.7, 3.32, 17.62], [-1.39, 5.55, 17.81], [-3.55, 2.77, 17.81], [0.7, 6.39, 17.99], [-4.33, 3.61, 19.38], [-2.08, 8.32, 19.57], [1.47, 5.55, 19.57], [-1.0, 0.55, 19.75], [0.47, 6.08, 21.17], [-3.59, 2.78, 21.41], [-1.39, 5.52, 21.32], [-1.48, 3.58, 21.52], [-0.79, 0.79, 22.94], [-4.26, 5.63, 23.18], [-6.32, 2.81, 23.09], [-4.53, 3.38, 23.42], [-1.6, 3.29, 24.68], [-1.0, 5.43, 24.48], [-3.53, 2.76, 25.12], [0.78, 6.4, 25.28], [-3.92, 9.06, 46.89], [-6.17, 9.32, 46.3], [-5.38, 7.19, 44.19], [-3.95, 9.02, 42.08], [-6.21, 9.26, 41.44], [-3.93, 9.04, 39.65], [-6.19, 9.28, 39.02], [-5.39, 7.17, 36.95], [-3.95, 9.02, 34.88], [-6.21, 9.26, 34.24], [-3.93, 9.04, 32.45], [-6.2, 9.29, 31.82], [-5.43, 7.17, 29.76], [-3.96, 8.98, 27.7], [-6.18, 9.27, 27.16], [-11.29, 5.89, 46.89], [-0.73, 0.6, 46.3], [-8.42, 9.57, 44.19], [-11.32, 5.86, 42.08], [-0.77, 0.55, 41.44], [-11.3, 5.88, 39.65], [-0.75, 0.57, 39.02], [-8.44, 9.55, 36.95], [-11.32, 5.86, 34.88], [-0.77, 0.55, 34.24], [-11.3, 5.88, 32.45], [-0.74, 0.57, 31.83], [-8.45, 9.57, 29.79], [-11.23, 5.84, 27.8], [-0.64, 0.47, 26.97], [-7.61, 7.48, 46.89], [-9.86, 7.73, 46.3], [-9.07, 5.6, 44.19], [-7.63, 7.44, 42.08], [-9.9, 7.68, 41.44], [-7.62, 7.46, 39.65], [-9.88, 7.7, 39.02], [-9.08, 5.59, 36.95], [-7.63, 7.44, 34.88], [-9.9, 7.68, 34.24], [-7.62, 7.46, 32.45], [-9.88, 7.69, 31.82], [-9.03, 5.56, 29.8], [-7.67, 7.53, 27.64], [-9.92, 7.77, 27.37], [-1.52, 2.72, 46.89], [-3.77, 2.98, 46.3], [1.35, 6.4, 44.19], [-1.54, 2.69, 42.08], [-3.81, 2.92, 41.44], [-1.53, 2.71, 39.65], [-3.79, 2.94, 39.02], [1.34, 6.38, 36.95], [-1.54, 2.69, 34.88], [-3.81, 2.92, 34.24], [-1.53, 2.71, 32.45], [-3.79, 2.94, 31.83], [1.33, 6.42, 29.71], [-1.48, 2.58, 27.59], [-3.79, 3.33, 26.37], [2.17, 4.31, 46.89], [-0.08, 4.56, 46.3], [0.71, 2.44, 44.19], [2.14, 4.27, 42.08], [-0.12, 4.51, 41.44], [2.16, 4.29, 39.65], [-0.1, 4.53, 39.02], [0.7, 2.42, 36.95], [2.14, 4.27, 34.88], [-0.12, 4.51, 34.24], [2.16, 4.29, 32.45], [-0.11, 4.52, 31.82], [0.65, 2.4, 29.8], [2.13, 4.3, 27.71], [-0.15, 4.35, 27.31], [-4.56, 5.1, 46.89], [-6.82, 5.35, 46.3], [-6.02, 3.23, 44.19], [-4.59, 5.06, 42.08], [-6.86, 5.3, 41.44], [-4.57, 5.08, 39.65], [-6.84, 5.32, 39.02], [-6.03, 3.21, 36.95], [-4.59, 5.06, 34.88], [-6.86, 5.3, 34.24], [-4.57, 5.08, 32.45], [-6.84, 5.32, 31.82], [-5.98, 3.2, 29.7], [-4.66, 5.17, 27.66], [-7.02, 5.34, 27.05], [-0.88, 6.68, 46.89], [-3.13, 6.94, 46.3], [-2.34, 4.81, 44.19], [-0.9, 6.65, 42.08], [-3.17, 6.88, 41.44], [-0.89, 6.67, 39.65], [-3.15, 6.9, 39.02], [-2.35, 4.8, 36.95], [-0.9, 6.65, 34.88], [-3.17, 6.88, 34.24], [-0.89, 6.67, 32.45], [-3.16, 6.9, 31.81], [-2.4, 4.71, 29.72], [-0.97, 6.47, 27.73], [-3.12, 6.83, 27.29]], "largest_force_eV_per_A": 0.019}, "run_times": ["structure search with the learned potential PET-MAD and D3 (237 atoms): 683 s on 16 vCPUs (AMD EPYC).", "r²SCAN+rVV10 potentials and edges of a bulk crystal in our DFT code, 2 runs (5 to 8 atoms): 5 to 7 s each on 16 vCPUs (AMD EPYC).", "HSE06 band edges of a bulk crystal in our DFT code (8 atoms): 9 s on 16 vCPUs (AMD EPYC).", "HSE06 band edges of a bulk crystal in our DFT code (5 atoms): 22 s on 16 vCPUs (AMD EPYC).", "r²SCAN+rVV10 relaxation of a slab in our DFT code, 3 runs (105 to 237 atoms): 130 to 2,186 s each on 16 vCPUs (AMD EPYC, Intel Xeon).", "r²SCAN+rVV10 single point of a slab in our DFT code, 3 runs (105 to 237 atoms): 66 to 581 s each on 16 vCPUs (AMD EPYC)."]}